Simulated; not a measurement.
{"material": "P6₃/mmc MoS₂(0001) on Fm-3m CsF(100)", "family": "junctions of semiconductors and insulators", "design": {"substrate": "CsF", "film": "MoS2", "fit": 1}, "method": "One abrupt interface between two stoichiometric slabs in vacuum, at 0 K, with the film strained to the substrate. Indices are on the axes of each space group's standard setting. Each crystal was relaxed beforehand in r²SCAN+rVV10 in VASP. The learned potential PET-MAD ranked its faces and endings, and with D3 chose the arrangement, and but for magnetic metals and some other magnets set the film's thinning and inner displacements and each slab's far face, which DFT holds as they are. r²SCAN+rVV10 in our DFT code (PAW, 480 eV, dipole correction) relaxed up to 6 Å on each side of the interface, and the same atoms of each slab alone, for up to three pairs of endings. The values are those of the pair with the highest work of separation less the cost of its two cuts, which is the potential's less what the bare slabs gain in DFT. Band edges are those of the unstrained bulk crystals in HSE06, plus any spin–orbit shift from r²SCAN in VASP, lined up by the atoms' potentials in each slab's middle, and followed to the interface along any field there.", "check_against_measurements": {"summary": "The valence offsets were compared with published measurements on 103 pairs, whatever face was measured, and the conduction offsets on 40, many of them derived from measured gaps. They were 0.91 and 0.93 eV off (root mean square). Half of the valence offsets were within 0.38 eV, but 19 missed by over 1 eV, and the worst by 3.9 eV. Sorted afterwards, those with a face that is said to be made neutral by a partly filled plane, or with a warning of a field, did no better than predicting no change, and those with a gap of over 6 eV were about 1.2 eV off. The work and the dipole are unchecked. About a fifth of the library was added after this comparison: most of its magnets, ordered alloys and semimetals, every crystal of over 24 atoms, and those with Pr, Nd or a noble gas.", "properties": {"valence offset": {"bar": "missed, with a mean error in a change of 0.92 eV, against a bar of 0.35 and 1.76 for predicting no change", "least_change_taken_as_resolved": "0.95 eV"}, "conduction offset": {"bar": "missed, with a mean error in a change of 0.70 eV, against a bar of 0.35 and 1.42 for predicting no change", "least_change_taken_as_resolved": "0.95 eV"}}}, "known_limit": "Our DFT code often warns that a k-mesh, which is shifted off Γ, lacks the crystal's symmetry. For 107 bulk crystals with that warning, the HSE06 gaps were within 0.1 eV of VASP's. Its effect on the slabs is untested.", "warnings": ["Nothing tests how far the two crystals would react in time, or whether this interface could be grown. Other faces, endings or oxygen contents can give very different values."], "substrate": {"formula": "CsF", "space_group": "Fm-3m", "lattice_lengths_A": [5.951, 5.951, 5.951], "face": "(100)", "cells_in_the_ending": 1, "outer_planes_before_relaxing": "CsF, CsF at 3.0 Å", "on_the_relaxed_bare_face": "each element's outermost atom lies at a depth of 0.0 Å for Cs and 0.1 Å for F", "hse06_gap_eV": 7.35, "r2scan_rvv10_gap_without_spin_orbit_coupling_eV": 6.09, "spin_orbit_coupling_included": true, "bare_ionisation_energy_eV": 6.79, "bare_electron_affinity_eV": -0.56}, "film": {"formula": "MoS2", "space_group": "P6_3/mmc", "lattice_lengths_A": [3.175, 3.175, 12.402], "face": "(0001)", "cells_in_the_ending": 1, "outer_planes_before_relaxing": "S, Mo at 1.6 Å", "on_the_relaxed_bare_face": "each element's outermost atom lies at a depth of 0.0 Å for S and 1.5 Å for Mo", "note": "The lattice lengths are the unstrained crystal's, and the bare levels the strained film's.", "hse06_gap_eV": 1.45, "r2scan_rvv10_gap_without_spin_orbit_coupling_eV": 1.01, "spin_orbit_coupling_included": true, "bare_ionisation_energy_eV": 5.76, "bare_electron_affinity_eV": 4.31}, "fit": "12 cells of MoS₂(0001) on 6 of CsF(100), with [11-20] along [01-3], in 106.2 Å² and 228 atoms; the film is strained by +4.2% and −2.7% in the plane and +0.3% along its normal", "values": {"valence_offset_eV": 1.1, "conduction_offset_eV": -4.8, "work_of_separation_J_per_m2": 0.22, "shortest_distance_across_A": 3.66, "interface_dipole_eV": 0.06, "alignment": "straddling (type I), with the lower conduction edge in MoS₂ and the higher valence edge in MoS₂"}, "standard_errors": {}, "definitions": {"valence_offset_eV": "The film's valence edge less the substrate's.", "conduction_offset_eV": "The film's conduction edge less the substrate's.", "work_of_separation_J_per_m2": "The energy to part the interface into two relaxed slabs, with the film still strained.", "shortest_distance_across_A": "The shortest distance between an atom of the substrate and one of the film.", "interface_dipole_eV": "How far joining raises the film's levels against the substrate's, from where a common vacuum level puts them."}, "search": ["the learned potential PET-MAD, with D3's dispersion, relaxed 32 placings, and has a work of separation of 0.28 J/m² for this one", "CsF ends, before relaxing and in one cell of its face, in CsF, CsF at 3.0 Å", "MoS₂ ends, before relaxing and in one cell of its face, in S, Mo at 1.6 Å"], "other_endings": [], "bonding": "shortest distance across 3.66 Å (S–Cs, the film's atom first); contacts within 1.17 times their covalent radii and 0.7 Å of both atoms' shortest: S–Cs 8.5 per nm² at 3.66–4.08 Å", "structure": {"cell_A": [[4.208, 8.416, 0.0], [-8.416, 8.416, 0.0], [0.0, 0.0, 57.6]], "symbols": "Cs F Cs F Cs F Cs F Cs F Cs F Cs F Cs F Cs F Cs F Cs F Cs F Cs F Cs F Cs F Cs F Cs F Cs F Cs F Cs F Cs F Cs F Cs F Cs F Cs F Cs F Cs F Cs F Cs F Cs F Cs F Cs F Cs F Cs F Cs F Cs F Cs F Cs F Cs F Cs F Cs F Cs F S Mo S S Mo S S Mo S S Mo S S Mo S S Mo S S Mo S S Mo S S Mo S S Mo S S Mo S S Mo S S Mo S S Mo S S Mo S S Mo S S Mo S S Mo S S Mo S S Mo S S Mo S S Mo S S Mo S S Mo S S Mo S S Mo S S Mo S S Mo S S Mo S S Mo S S Mo S S Mo S S Mo S S Mo S S Mo S S Mo S S Mo S S Mo S S Mo S S Mo S S Mo S S Mo S S Mo S S Mo S S Mo S S Mo S S Mo S S Mo S", "substrate_atoms": 84, "positions_from_the_learned_potential_A": [[-0.0, 12.62, 7.19], [-2.11, 6.31, 7.3], [-2.1, 6.32, 10.21], [-4.21, 4.22, 10.14], [-4.21, 4.21, 13.19], [-2.1, 6.31, 13.19], [-2.1, 6.31, 16.17], [-4.21, 4.21, 16.17], [-4.21, 4.21, 19.14], [-2.1, 6.31, 19.14], [-2.08, 6.29, 22.18], [-4.21, 4.23, 22.12], [-4.2, 4.21, 25.25], [-2.07, 6.29, 25.01], [-4.21, 8.42, 7.19], [-2.11, 10.52, 7.3], [-2.1, 10.53, 10.21], [-4.21, 8.42, 10.14], [-4.21, 8.42, 13.19], [-2.1, 10.52, 13.19], [-2.1, 10.52, 16.17], [-4.21, 8.42, 16.17], [-4.21, 8.42, 19.14], [-2.1, 10.52, 19.14], [-2.1, 10.52, 22.19], [-4.18, 8.41, 22.12], [-4.17, 8.41, 25.2], [-2.1, 10.54, 25.02], [-4.21, 12.62, 7.19], [-2.11, 14.73, 7.3], [-6.3, 6.32, 10.21], [-4.21, 12.63, 10.14], [-4.21, 12.62, 13.19], [-2.1, 14.73, 13.19], [-2.1, 14.73, 16.17], [-4.21, 12.62, 16.17], [-4.21, 12.62, 19.14], [-2.1, 14.73, 19.14], [-6.3, 6.32, 22.17], [-4.19, 12.65, 22.12], [-4.2, 12.64, 25.27], [-6.29, 6.33, 25.0], [4.21, 8.42, 7.19], [-6.32, 10.52, 7.3], [-6.3, 10.53, 10.21], [-0.0, 0.01, 10.14], [0.0, 0.0, 13.19], [-6.31, 10.52, 13.19], [-6.31, 10.52, 16.17], [0.0, 0.0, 16.17], [0.0, 0.0, 19.14], [-6.31, 10.52, 19.14], [-6.28, 10.53, 22.18], [0.0, 0.04, 22.12], [-8.4, 8.42, 25.16], [-6.27, 10.51, 25.01], [-0.0, 4.21, 7.19], [2.1, 6.31, 7.3], [2.11, 6.32, 10.21], [-0.0, 4.22, 10.14], [0.0, 4.21, 13.19], [2.1, 6.31, 13.19], [2.1, 6.31, 16.17], [0.0, 4.21, 16.17], [0.0, 4.21, 19.14], [2.1, 6.31, 19.14], [2.12, 6.31, 22.19], [0.02, 4.2, 22.13], [0.01, 4.18, 25.25], [2.11, 6.31, 25.01], [-0.0, 8.42, 7.19], [2.1, 10.52, 7.3], [-2.1, 2.11, 10.21], [-0.0, 8.42, 10.14], [0.0, 8.42, 13.19], [2.1, 10.52, 13.19], [-2.1, 2.1, 16.17], [0.0, 8.42, 16.17], [0.0, 8.42, 19.14], [2.1, 10.52, 19.14], [2.09, 10.53, 22.17], [-0.0, 8.41, 22.12], [-0.0, 8.41, 25.23], [2.1, 10.51, 25.0], [-3.2, 3.79, 50.41], [-3.34, 5.65, 48.86], [-3.2, 3.79, 47.31], [-3.36, 5.64, 44.26], [-3.22, 3.78, 42.71], [-3.36, 5.64, 41.16], [-3.23, 3.78, 38.04], [-3.36, 5.64, 36.49], [-3.22, 3.78, 34.94], [-3.39, 5.63, 31.91], [-3.25, 3.77, 30.36], [-3.39, 5.63, 28.82], [-4.96, 6.6, 50.41], [-5.09, 8.46, 48.86], [-4.96, 6.6, 47.31], [-5.11, 8.45, 44.26], [-4.98, 6.59, 42.71], [-5.11, 8.45, 41.16], [-4.98, 6.58, 38.04], [-5.11, 8.44, 36.49], [-4.98, 6.58, 34.94], [-5.14, 8.44, 31.91], [-5.01, 6.57, 30.36], [-5.15, 8.44, 28.82], [-6.71, 9.4, 50.41], [-6.84, 11.26, 48.86], [-6.71, 9.4, 47.31], [-6.86, 11.25, 44.26], [-6.73, 9.39, 42.71], [-6.87, 11.25, 41.16], [-6.73, 9.39, 38.04], [-6.87, 11.25, 36.49], [-6.73, 9.39, 34.94], [-6.9, 11.25, 31.91], [-6.76, 9.39, 30.37], [-6.89, 11.24, 28.82], [-0.05, 3.79, 50.41], [-0.18, 5.65, 48.86], [-0.05, 3.79, 47.31], [-0.2, 5.64, 44.26], [-0.07, 3.78, 42.71], [-0.2, 5.64, 41.16], [-0.07, 3.78, 38.04], [-0.2, 5.64, 36.49], [-0.07, 3.78, 34.94], [-0.23, 5.64, 31.91], [-0.1, 3.77, 30.37], [-0.23, 5.63, 28.82], [-0.4, 9.4, 50.41], [-0.53, 11.26, 48.86], [-0.4, 9.4, 47.31], [-0.55, 11.25, 44.26], [-0.42, 9.39, 42.71], [-0.55, 11.25, 41.16], [-0.42, 9.39, 38.04], [-0.55, 11.25, 36.49], [-0.42, 9.39, 34.94], [-0.58, 11.24, 31.91], [-0.45, 9.38, 30.36], [-0.58, 11.24, 28.82], [-2.15, 12.21, 50.41], [-2.29, 14.07, 48.86], [-2.15, 12.21, 47.31], [-2.31, 14.06, 44.26], [-2.17, 12.2, 42.71], [-2.31, 14.06, 41.16], [-2.17, 12.2, 38.04], [-2.31, 14.06, 36.49], [-2.17, 12.2, 34.94], [-2.34, 14.05, 31.91], [-2.2, 12.19, 30.36], [-2.34, 14.05, 28.82], [-3.9, 15.01, 50.41], [-8.25, 8.46, 48.86], [-3.9, 15.01, 47.31], [-8.27, 8.45, 44.26], [-3.92, 15.0, 42.71], [-8.27, 8.45, 41.16], [-3.93, 15.0, 38.04], [-8.27, 8.44, 36.49], [-3.93, 15.0, 34.94], [-8.3, 8.44, 31.91], [-3.95, 14.99, 30.37], [-8.3, 8.44, 28.83], [2.76, 9.4, 50.41], [-1.58, 2.85, 48.86], [2.76, 9.4, 47.31], [-1.6, 2.84, 44.26], [2.74, 9.39, 42.71], [-1.61, 2.84, 41.16], [2.74, 9.39, 38.04], [-1.61, 2.83, 36.49], [2.74, 9.39, 34.94], [-1.64, 2.83, 31.91], [2.71, 9.39, 30.37], [-1.63, 2.83, 28.82], [-1.8, 6.6, 50.41], [-1.94, 8.46, 48.86], [-1.8, 6.6, 47.31], [-1.95, 8.45, 44.26], [-1.82, 6.59, 42.71], [-1.96, 8.45, 41.16], [-1.82, 6.58, 38.04], [-1.96, 8.44, 36.49], [-1.82, 6.58, 34.94], [-1.99, 8.44, 31.91], [-1.85, 6.58, 30.36], [-1.99, 8.44, 28.82], [-3.55, 9.4, 50.41], [-3.69, 11.26, 48.86], [-3.55, 9.4, 47.31], [-3.71, 11.25, 44.26], [-3.57, 9.39, 42.71], [-3.71, 11.25, 41.16], [-3.58, 9.39, 38.04], [-3.71, 11.25, 36.49], [-3.58, 9.39, 34.94], [-3.74, 11.24, 31.91], [-3.6, 9.38, 30.36], [-3.74, 11.24, 28.82], [-5.31, 12.21, 50.41], [-5.44, 14.07, 48.86], [-5.31, 12.21, 47.31], [-5.46, 14.06, 44.26], [-5.33, 12.2, 42.71], [-5.46, 14.06, 41.16], [-5.33, 12.2, 38.04], [-5.46, 14.06, 36.49], [-5.33, 12.2, 34.94], [-5.49, 14.05, 31.91], [-5.36, 12.19, 30.36], [-5.49, 14.05, 28.82], [1.36, 6.6, 50.41], [1.22, 8.46, 48.86], [1.36, 6.6, 47.31], [1.2, 8.45, 44.26], [1.34, 6.59, 42.71], [1.2, 8.45, 41.16], [1.33, 6.58, 38.04], [1.2, 8.44, 36.49], [1.33, 6.58, 34.94], [1.17, 8.44, 31.91], [1.31, 6.58, 30.36], [1.18, 8.44, 28.82]], "relaxed_positions_A": [[-0.0, 12.62, 7.19], [-2.11, 6.31, 7.3], [-2.1, 6.32, 10.21], [-4.21, 4.22, 10.14], [-4.21, 4.21, 13.19], [-2.1, 6.31, 13.19], [-2.1, 6.31, 16.17], [-4.21, 4.21, 16.17], [-4.21, 4.21, 19.14], [-2.1, 6.31, 19.14], [-2.09, 6.3, 22.16], [-4.2, 4.21, 22.18], [-4.2, 4.21, 25.18], [-2.08, 6.29, 25.09], [-4.21, 8.42, 7.19], [-2.11, 10.52, 7.3], [-2.1, 10.53, 10.21], [-4.21, 8.42, 10.14], [-4.21, 8.42, 13.19], [-2.1, 10.52, 13.19], [-2.1, 10.52, 16.17], [-4.21, 8.42, 16.17], [-4.21, 8.42, 19.14], [-2.1, 10.52, 19.14], [-2.1, 10.53, 22.16], [-4.19, 8.41, 22.17], [-4.17, 8.41, 25.15], [-2.1, 10.54, 25.09], [-4.21, 12.62, 7.19], [-2.11, 14.73, 7.3], [-6.3, 6.32, 10.21], [-4.21, 12.63, 10.14], [-4.21, 12.62, 13.19], [-2.1, 14.73, 13.19], [-2.1, 14.73, 16.17], [-4.21, 12.62, 16.17], [-4.21, 12.62, 19.14], [-2.1, 14.73, 19.14], [-6.3, 6.31, 22.15], [-4.2, 12.63, 22.19], [-4.2, 12.64, 25.19], [-6.3, 6.33, 25.07], [4.21, 8.42, 7.19], [-6.32, 10.52, 7.3], [-6.3, 10.53, 10.21], [-0.0, 0.01, 10.14], [0.0, 0.0, 13.19], [-6.31, 10.52, 13.19], [-6.31, 10.52, 16.17], [0.0, 0.0, 16.17], [0.0, 0.0, 19.14], [-6.31, 10.52, 19.14], [-6.29, 10.52, 22.16], [0.0, 0.01, 22.15], [-8.41, 8.42, 25.1], [-6.28, 10.51, 25.08], [-0.0, 4.21, 7.19], [2.1, 6.31, 7.3], [2.11, 6.32, 10.21], [-0.0, 4.22, 10.14], [0.0, 4.21, 13.19], [2.1, 6.31, 13.19], [2.1, 6.31, 16.17], [0.0, 4.21, 16.17], [0.0, 4.21, 19.14], [2.1, 6.31, 19.14], [2.1, 6.31, 22.16], [0.01, 4.2, 22.19], [0.01, 4.18, 25.19], [2.1, 6.31, 25.09], [-0.0, 8.42, 7.19], [2.1, 10.52, 7.3], [-2.1, 2.11, 10.21], [-0.0, 8.42, 10.14], [0.0, 8.42, 13.19], [2.1, 10.52, 13.19], [-2.1, 2.1, 16.17], [0.0, 8.42, 16.17], [0.0, 8.42, 19.14], [2.1, 10.52, 19.14], [2.1, 10.53, 22.15], [0.0, 8.42, 22.18], [-0.01, 8.41, 25.17], [2.1, 10.51, 25.07], [-3.18, 3.81, 50.4], [-3.32, 5.67, 48.85], [-3.18, 3.81, 47.3], [-3.34, 5.66, 44.25], [-3.2, 3.8, 42.7], [-3.34, 5.66, 41.15], [-3.2, 3.8, 38.03], [-3.34, 5.66, 36.48], [-3.2, 3.8, 34.93], [-3.39, 5.63, 31.83], [-3.25, 3.77, 30.28], [-3.39, 5.63, 28.73], [-4.93, 6.62, 50.4], [-5.07, 8.48, 48.85], [-4.93, 6.62, 47.3], [-5.09, 8.47, 44.25], [-4.95, 6.61, 42.7], [-5.09, 8.47, 41.15], [-4.96, 6.61, 38.03], [-5.09, 8.47, 36.48], [-4.96, 6.61, 34.93], [-5.14, 8.43, 31.83], [-5.01, 6.57, 30.28], [-5.15, 8.44, 28.75], [-6.69, 9.42, 50.4], [-6.82, 11.28, 48.85], [-6.69, 9.42, 47.3], [-6.84, 11.27, 44.25], [-6.71, 9.41, 42.7], [-6.84, 11.27, 41.15], [-6.71, 9.41, 38.03], [-6.84, 11.27, 36.48], [-6.71, 9.41, 34.93], [-6.9, 11.25, 31.83], [-6.76, 9.39, 30.29], [-6.9, 11.24, 28.74], [-0.03, 3.81, 50.4], [-0.16, 5.67, 48.85], [-0.02, 3.81, 47.3], [-0.18, 5.66, 44.25], [-0.04, 3.8, 42.7], [-0.18, 5.66, 41.15], [-0.05, 3.8, 38.03], [-0.18, 5.66, 36.48], [-0.05, 3.8, 34.93], [-0.23, 5.63, 31.83], [-0.1, 3.77, 30.28], [-0.23, 5.64, 28.74], [-0.38, 9.42, 50.4], [-0.51, 11.28, 48.85], [-0.37, 9.42, 47.3], [-0.53, 11.27, 44.25], [-0.4, 9.41, 42.7], [-0.53, 11.27, 41.15], [-0.4, 9.41, 38.03], [-0.53, 11.27, 36.48], [-0.4, 9.41, 34.93], [-0.58, 11.24, 31.83], [-0.45, 9.38, 30.28], [-0.59, 11.24, 28.73], [-2.13, 12.23, 50.4], [-2.26, 14.09, 48.85], [-2.13, 12.23, 47.3], [-2.28, 14.08, 44.25], [-2.15, 12.22, 42.7], [-2.28, 14.08, 41.15], [-2.15, 12.22, 38.03], [-2.29, 14.08, 36.48], [-2.15, 12.22, 34.93], [-2.34, 14.04, 31.83], [-2.2, 12.19, 30.28], [-2.34, 14.05, 28.73], [-3.88, 15.03, 50.4], [-8.22, 8.48, 48.85], [-3.88, 15.04, 47.3], [-8.24, 8.47, 44.25], [-3.9, 15.02, 42.7], [-8.25, 8.47, 41.15], [-3.91, 15.02, 38.03], [-8.25, 8.47, 36.48], [-3.9, 15.02, 34.93], [-8.3, 8.44, 31.84], [-3.95, 14.99, 30.29], [-8.3, 8.44, 28.75], [2.78, 9.42, 50.4], [-1.56, 2.87, 48.85], [2.78, 9.42, 47.3], [-1.58, 2.86, 44.25], [2.76, 9.41, 42.7], [-1.58, 2.86, 41.15], [2.76, 9.41, 38.03], [-1.58, 2.86, 36.48], [2.76, 9.41, 34.93], [-1.64, 2.83, 31.83], [2.71, 9.39, 30.29], [-1.63, 2.83, 28.73], [-1.78, 6.62, 50.4], [-1.91, 8.48, 48.85], [-1.78, 6.62, 47.3], [-1.93, 8.47, 44.25], [-1.8, 6.61, 42.7], [-1.93, 8.47, 41.15], [-1.8, 6.61, 38.03], [-1.94, 8.47, 36.48], [-1.8, 6.61, 34.93], [-1.99, 8.44, 31.83], [-1.85, 6.58, 30.28], [-1.99, 8.44, 28.73], [-3.53, 9.42, 50.4], [-3.67, 11.28, 48.85], [-3.53, 9.42, 47.3], [-3.69, 11.27, 44.25], [-3.55, 9.41, 42.7], [-3.69, 11.27, 41.15], [-3.55, 9.41, 38.03], [-3.69, 11.27, 36.48], [-3.55, 9.41, 34.93], [-3.74, 11.24, 31.83], [-3.6, 9.38, 30.28], [-3.74, 11.24, 28.74], [-5.28, 12.23, 50.4], [-5.42, 14.09, 48.85], [-5.28, 12.23, 47.3], [-5.44, 14.08, 44.25], [-5.3, 12.22, 42.7], [-5.44, 14.08, 41.15], [-5.31, 12.22, 38.03], [-5.44, 14.08, 36.48], [-5.31, 12.22, 34.93], [-5.49, 14.05, 31.83], [-5.36, 12.19, 30.28], [-5.49, 14.05, 28.74], [1.38, 6.62, 50.4], [1.24, 8.48, 48.85], [1.38, 6.62, 47.3], [1.22, 8.47, 44.25], [1.36, 6.61, 42.7], [1.22, 8.47, 41.15], [1.35, 6.61, 38.03], [1.22, 8.47, 36.48], [1.36, 6.61, 34.93], [1.17, 8.44, 31.83], [1.31, 6.58, 30.28], [1.18, 8.44, 28.74]], "largest_force_eV_per_A": 0.06}, "run_times": ["structure search with the learned potential PET-MAD and D3 (228 atoms): 217 s on 16 vCPUs (AMD EPYC).", "r²SCAN+rVV10 potentials and edges of a bulk crystal in our DFT code, 2 runs (2 to 6 atoms): 5 to 6 s each on 16 vCPUs (AMD EPYC, Intel Xeon).", "HSE06 band edges of a bulk crystal in our DFT code, 2 runs (2 to 6 atoms): 6 s each on 16 vCPUs (AMD EPYC).", "r²SCAN+rVV10 relaxation of a slab in our DFT code, 3 runs (84 to 228 atoms): 32 to 1,027 s each on 16 vCPUs (AMD EPYC, Intel Xeon).", "r²SCAN+rVV10 single point of a slab in our DFT code (228 atoms): 440 s on 60 vCPUs (Intel Xeon).", "r²SCAN+rVV10 single point of a slab in our DFT code, 2 runs (84 to 144 atoms): 75 to 96 s each on 16 vCPUs (AMD EPYC, Intel Xeon)."]}